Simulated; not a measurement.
{"series": "Pairs of Si on a site of As with a defect on a site of As in zinc-blende GaAs, at the charge -1", "what_changes": "the partner", "about": "These values are gathered from the members' own records, and the series may have further members that aren't given here. A pair of members is compared in the methods that have both. The methods disagree on it if two put it in opposite orders, each by more than any stated margin, and it's otherwise too close to tell if one is within that margin. Signs are counted likewise. A percentage is null where the mean size is within the margin. Agreement between methods doesn't show that they're right.", "quantities": [{"quantity": "the relaxation volume with the Fermi level tied to the valence band's edge, in Å³", "methods_and_checks": ["Plane-wave PAW DFT, from supercells' stresses, with each method on its own lattice. Against measurements, and as a share of their mean size, HSE06 missed the volumes of 12 dopants in Si, Ge, GaAs and diamond by 20% on average, the pressure shifts of 16 levels in Si, Ge, GaAs and InP by 19%, and the traceless dipoles of 6 defects in Si and diamond by 26%, with every clear sign right. Most of those levels' shifts are largely the band's own. No other host was checked, and so no oxide or nitride."], "members": [{"member": "Ga on a site of As", "HSE06": 6.9, "DD-r²SCAN": 5.4, "r²SCAN": 3.5}, {"member": "Si on a site of As", "HSE06": -1.4, "DD-r²SCAN": -1.6, "r²SCAN": -2.1}], "agreement": {"margin": 0.7, "all methods": {"on_each_member's_sign": {"agree": 2, "disagree": 0}, "on_each_pair's_order": {"agree": 1, "disagree": 0}}, "DD-r²SCAN against HSE06": {"on_each_member's_sign": {"agree": 2, "disagree": 0}, "on_each_pair's_order": {"agree": 1, "disagree": 0}, "mean_difference": -0.85, "mean_absolute_difference_as_percent_of_the_mean_size": 20.5, "mean_absolute_difference_in_changes_between_members_as_percent_of_their_mean_size": 15.7}, "r²SCAN against HSE06": {"on_each_member's_sign": {"agree": 2, "disagree": 0}, "on_each_pair's_order": {"agree": 1, "disagree": 0}, "mean_difference": -2.05, "mean_absolute_difference_as_percent_of_the_mean_size": 49.4, "mean_absolute_difference_in_changes_between_members_as_percent_of_their_mean_size": 32.5}}}]}